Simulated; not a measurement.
{"material": "P6₃mc KSnAs(10-10) on F-43m GaSb(110)", "family": "junctions of semiconductors and insulators", "design": {"substrate": "GaSb", "film": "KSnAs", "fit": 1}, "method": "One abrupt interface between two stoichiometric slabs in vacuum, at 0 K, with the film strained to the substrate. Indices are on the axes of each space group's standard setting. Each crystal was relaxed beforehand in r²SCAN+rVV10 in VASP. The learned potential PET-MAD ranked its faces and endings, and with D3 chose the arrangement, and but for magnetic metals and some other magnets set the film's thinning and inner displacements and each slab's far face, which DFT holds as they are. r²SCAN+rVV10 in our DFT code (PAW, 480 eV, dipole correction) relaxed up to 6 Å on each side of the interface, and the same atoms of each slab alone, for up to three pairs of endings. The values are those of the pair with the highest work of separation less the cost of its two cuts, which is the potential's less what the bare slabs gain in DFT. Band edges are those of the unstrained bulk crystals in HSE06, plus any spin–orbit shift from r²SCAN in VASP, lined up by the atoms' potentials in each slab's middle, and followed to the interface along any field there.", "check_against_measurements": {"summary": "The valence offsets were compared with published measurements on 103 pairs, whatever face was measured, and the conduction offsets on 40, many of them derived from measured gaps. They were 0.91 and 0.93 eV off (root mean square). Half of the valence offsets were within 0.38 eV, but 19 missed by over 1 eV, and the worst by 3.9 eV. Sorted afterwards, those with a face that is said to be made neutral by a partly filled plane, or with a warning of a field, did no better than predicting no change, and those with a gap of over 6 eV were about 1.2 eV off. The work and the dipole are unchecked. About a fifth of the library was added after this comparison: most of its magnets, ordered alloys and semimetals, every crystal of over 24 atoms, and those with Pr, Nd or a noble gas.", "properties": {"valence offset": {"bar": "missed, with a mean error in a change of 0.92 eV, against a bar of 0.35 and 1.76 for predicting no change", "least_change_taken_as_resolved": "0.95 eV"}, "conduction offset": {"bar": "missed, with a mean error in a change of 0.70 eV, against a bar of 0.35 and 1.42 for predicting no change", "least_change_taken_as_resolved": "0.95 eV"}}}, "known_limit": "Our DFT code often warns that a k-mesh, which is shifted off Γ, lacks the crystal's symmetry. For 107 bulk crystals with that warning, the HSE06 gaps were within 0.1 eV of VASP's. Its effect on the slabs is untested.", "warnings": ["Nothing tests how far the two crystals would react in time, or whether this interface could be grown. Other faces, endings or oxygen contents can give very different values."], "caution": "Some of these results are doubtful; see the notes after them.", "substrate": {"formula": "GaSb", "space_group": "F-43m", "lattice_lengths_A": [6.11, 6.11, 6.11], "face": "(110)", "cells_in_the_ending": 1, "outer_planes_before_relaxing": "GaSb, GaSb at 2.2 Å", "on_the_relaxed_bare_face": "each element's outermost atom lies at a depth of 0.0 Å for Sb and 0.8 Å for Ga", "hse06_gap_eV": 0.61, "r2scan_rvv10_gap_without_spin_orbit_coupling_eV": 0.49, "spin_orbit_coupling_included": true, "bare_ionisation_energy_eV": 4.57, "bare_electron_affinity_eV": 3.95}, "film": {"formula": "KSnAs", "space_group": "P6_3mc", "lattice_lengths_A": [4.12, 4.12, 12.69], "face": "(10-10)", "cells_in_the_ending": 1, "outer_planes_before_relaxing": "Sn, KAs at 1.2 Å, KAs at 2.4 Å (the cut goes through a plane of Sn₂, and leaves it partly filled, with Sn)", "on_the_relaxed_bare_face": "each element's outermost atom lies at a depth of 0.0 Å for Sn, 0.1 Å for K and 0.4 Å for As", "note": "The lattice lengths are the unstrained crystal's, and the bare levels the strained film's.", "hse06_gap_eV": 0.86, "r2scan_rvv10_gap_without_spin_orbit_coupling_eV": 0.72, "spin_orbit_coupling_included": true, "bare_ionisation_energy_eV": 3.2, "bare_electron_affinity_eV": 2.34}, "fit": "1 cell of KSnAs(10-10) on 2 of GaSb(110), with [1-210] along [1-10], in 52.8 Å² and 86 atoms; the film is strained by +4.9% and −3.7% in the plane and +0.1% along its normal", "values": {"valence_offset_eV": -0.15, "conduction_offset_eV": 0.09, "work_of_separation_J_per_m2": 0.58, "shortest_distance_across_A": 2.71, "interface_dipole_eV": -1.52, "alignment": "between types I and II, as the two conduction edges are nearly level"}, "standard_errors": {}, "definitions": {"valence_offset_eV": "The film's valence edge less the substrate's.", "conduction_offset_eV": "The film's conduction edge less the substrate's.", "work_of_separation_J_per_m2": "The energy to part the interface into two relaxed slabs, with the film still strained.", "shortest_distance_across_A": "The shortest distance between an atom of the substrate and one of the film.", "interface_dipole_eV": "How far joining raises the film's levels against the substrate's, from where a common vacuum level puts them."}, "search": ["the learned potential PET-MAD, with D3's dispersion, relaxed 32 placings, and has a work of separation of 0.59 J/m² for this one", "GaSb ends, before relaxing and in one cell of its face, in GaSb, GaSb at 2.2 Å", "KSnAs ends, before relaxing and in one cell of its face, in Sn, KAs at 1.2 Å, KAs at 2.4 Å (the cut goes through a plane of Sn₂, and leaves it partly filled, with Sn)"], "other_endings": [], "bonding": "shortest distance across 2.71 Å (Sn–Ga, the film's atom first); contacts within 1.17 times their covalent radii and 0.7 Å of both atoms' shortest: Sn–Ga 1.9 per nm² at 2.71 Å, K–Sb 5.7 per nm² at 3.31–3.67 Å", "structure": {"cell_A": [[4.32, 0.0, 0.0], [0.0, 12.219, 0.0], [0.0, 0.0, 61.44]], "symbols": "Ga Sb Ga Sb Ga Sb Ga Sb Ga Sb Ga Sb Ga Sb Ga Sb Ga Sb Ga Sb Ga Sb Ga Sb Ga Sb Ga Sb Ga Sb Ga Sb Ga Sb Ga Sb Ga Sb Ga Sb Ga Sb Ga Sb Sn K As K As Sn Sn K As K As Sn Sn K As K As Sn Sn K As K As Sn Sn K As K As Sn Sn K As K As Sn Sn K As K As Sn", "substrate_atoms": 44, "positions_from_the_learned_potential_A": [[4.31, 0.46, 7.52], [2.15, 1.74, 6.74], [2.16, 3.03, 9.08], [0.0, 4.57, 9.2], [0.0, 0.01, 11.35], [2.16, 1.55, 11.31], [2.16, 3.05, 13.49], [0.0, 4.58, 13.49], [0.0, 0.0, 15.65], [2.16, 1.53, 15.65], [2.16, 3.05, 17.81], [0.0, 4.58, 17.81], [0.0, 0.0, 19.97], [2.16, 1.53, 19.97], [2.16, 3.05, 22.13], [0.0, 4.58, 22.13], [4.32, 12.2, 24.3], [2.16, 1.53, 24.3], [2.15, 3.14, 26.41], [4.31, 4.65, 26.43], [4.31, 0.42, 28.05], [2.15, 1.76, 28.7], [4.31, 6.57, 7.52], [2.15, 7.85, 6.74], [2.16, 9.14, 9.08], [0.0, 10.68, 9.2], [0.0, 6.12, 11.35], [2.16, 7.66, 11.31], [2.16, 9.16, 13.49], [0.0, 10.69, 13.49], [0.0, 6.11, 15.65], [2.16, 7.64, 15.65], [2.16, 9.16, 17.81], [0.0, 10.69, 17.81], [0.0, 6.11, 19.97], [2.16, 7.64, 19.97], [2.16, 9.16, 22.13], [0.0, 10.69, 22.13], [4.32, 6.14, 24.27], [2.16, 7.66, 24.31], [2.16, 9.04, 26.61], [4.32, 10.6, 26.43], [4.32, 6.17, 28.61], [2.16, 7.71, 28.87], [2.12, 9.88, 54.7], [4.3, 7.0, 54.7], [4.29, 11.47, 54.42], [2.13, 1.64, 53.62], [2.14, 5.07, 53.37], [0.0, 10.12, 52.01], [4.3, 4.05, 52.11], [2.15, 7.4, 51.0], [2.16, 11.43, 50.86], [4.31, 1.4, 49.71], [4.31, 5.32, 49.71], [2.15, 10.16, 48.47], [2.15, 4.05, 48.55], [4.31, 7.51, 47.3], [4.31, 11.43, 47.3], [2.15, 1.4, 46.14], [2.15, 5.32, 46.14], [4.31, 10.16, 44.9], [4.31, 4.05, 44.97], [2.15, 7.51, 43.73], [2.15, 11.43, 43.73], [4.31, 1.4, 42.57], [4.31, 5.32, 42.57], [2.15, 10.16, 41.33], [2.15, 4.05, 41.4], [4.31, 7.51, 40.16], [4.31, 11.43, 40.16], [2.15, 1.4, 39.0], [2.15, 5.32, 39.0], [4.31, 10.16, 37.75], [4.31, 4.05, 37.83], [2.15, 7.51, 36.59], [2.15, 11.43, 36.59], [4.31, 1.32, 35.42], [4.31, 5.35, 35.48], [2.15, 10.29, 34.11], [2.15, 4.03, 34.44], [4.32, 8.14, 31.89], [4.31, 11.39, 32.92], [2.15, 1.42, 31.99], [2.16, 5.3, 32.11], [4.32, 4.41, 30.69]], "relaxed_positions_A": [[4.31, 0.46, 7.52], [2.15, 1.74, 6.74], [2.16, 3.03, 9.08], [0.0, 4.57, 9.2], [0.0, 0.01, 11.35], [2.16, 1.55, 11.31], [2.16, 3.05, 13.49], [0.0, 4.58, 13.49], [0.0, 0.0, 15.65], [2.16, 1.53, 15.65], [2.16, 3.05, 17.81], [0.0, 4.58, 17.81], [0.0, 0.0, 19.97], [2.16, 1.53, 19.97], [2.16, 3.05, 22.13], [0.0, 4.58, 22.13], [4.32, 12.21, 24.3], [2.16, 1.53, 24.31], [2.16, 3.16, 26.4], [4.32, 4.68, 26.44], [4.32, 0.44, 28.05], [2.16, 1.8, 28.71], [4.31, 6.57, 7.52], [2.15, 7.85, 6.74], [2.16, 9.14, 9.08], [0.0, 10.68, 9.2], [0.0, 6.12, 11.35], [2.16, 7.66, 11.31], [2.16, 9.16, 13.49], [0.0, 10.69, 13.49], [0.0, 6.11, 15.65], [2.16, 7.64, 15.65], [2.16, 9.16, 17.81], [0.0, 10.69, 17.81], [0.0, 6.11, 19.97], [2.16, 7.64, 19.97], [2.16, 9.16, 22.13], [0.0, 10.69, 22.13], [4.32, 6.15, 24.26], [2.16, 7.67, 24.31], [2.16, 9.05, 26.6], [4.32, 10.61, 26.44], [4.32, 6.18, 28.63], [2.16, 7.73, 28.88], [2.12, 9.87, 54.76], [4.3, 7.0, 54.76], [4.29, 11.47, 54.48], [2.13, 1.64, 53.68], [2.14, 5.07, 53.43], [0.0, 10.12, 52.07], [4.3, 4.05, 52.17], [2.16, 7.39, 51.06], [2.16, 11.43, 50.92], [4.31, 1.4, 49.77], [4.31, 5.31, 49.78], [2.15, 10.16, 48.53], [2.15, 4.05, 48.61], [4.31, 7.51, 47.36], [4.31, 11.43, 47.36], [2.15, 1.4, 46.2], [2.15, 5.31, 46.2], [4.31, 10.16, 44.96], [4.31, 4.05, 45.04], [2.15, 7.51, 43.79], [2.15, 11.43, 43.79], [4.31, 1.4, 42.63], [4.31, 5.31, 42.63], [2.15, 10.16, 41.39], [2.15, 4.05, 41.46], [4.31, 7.51, 40.22], [4.31, 11.43, 40.22], [2.15, 1.4, 39.06], [2.15, 5.31, 39.06], [4.31, 10.16, 37.82], [4.31, 4.05, 37.89], [2.15, 7.51, 36.65], [2.15, 11.43, 36.65], [4.31, 1.33, 35.47], [4.31, 5.33, 35.51], [2.15, 10.3, 34.17], [2.15, 4.0, 34.46], [4.32, 8.06, 31.82], [4.31, 11.33, 32.96], [2.15, 1.42, 32.0], [2.16, 5.19, 32.07], [4.32, 4.35, 30.63]], "largest_force_eV_per_A": 0.066}, "notes_on_the_results": {"warnings": ["Alone, the slab of KSnAs has states deep in its gap, as a face that isn't fully reconstructed does. Its bare levels, the dipole and the work may therefore be far from a real surface's, and so may the line-up where the crystals hardly bond.", "The joined cell has next to no gap in r²SCAN, so the offsets depend on how the states there are filled.", "The joined cell has rearranged, moving an atom of K in KSnAs by 1.4 Å, and another search could end elsewhere."]}, "run_times": ["structure search with the learned potential PET-MAD and D3 (86 atoms): 118 s on 16 vCPUs (AMD EPYC).", "r²SCAN+rVV10 potentials and edges of a bulk crystal in our DFT code, 2 runs (2 to 6 atoms): 4 to 12 s each on 16 vCPUs (AMD EPYC, Intel Xeon).", "HSE06 band edges of a bulk crystal in our DFT code, 2 runs (2 to 6 atoms): 8 to 14 s each on 16 vCPUs (AMD EPYC).", "r²SCAN+rVV10 relaxation of a slab in our DFT code, 3 runs (42 to 86 atoms): 26 to 248 s each on 16 vCPUs (AMD EPYC).", "r²SCAN+rVV10 single point of a slab in our DFT code, 3 runs (42 to 86 atoms): 41 to 334 s each on 16 vCPUs (AMD EPYC, Intel Xeon)."]}